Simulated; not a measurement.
{"formula": "Sr3In2Si4", "space_group": "C2/m", "property": "Bader charges", "method": {"name": "r²SCAN, with Bader's analysis of the density", "program": "our DFT code", "known_error": "In our tests on over 100 crystals, our DFT code's and VASP's mean charges of an element differed by 0.01 e in the median, and by about 0.3 e at most, in perchlorates, where our DFT code's match a calculation with all the electrons."}, "notes": ["Sites are numbered by element in the order of the structure's list, and are given only where an element's atoms differ by 0.05 e or more.", "A Bader charge is not an oxidation state: in a salt it's usually smaller, and in an alloy it also counts how the atoms share the space.", "Our own script averages the atoms' charges, and gives any maximum of the density on a bond between two like atoms of a non-metal or metalloid to those atoms.", "Electrons between the atoms, as in an electride, count as an atom's unless the density has a maximum there."], "values": {"mean_charges_e": {"Sr": 1.35, "In": 0.08, "Si": -1.05}, "charges_of_unlike_sites_e": {"Sr1": 1.39, "Sr2": 1.33, "Si1": -1.19, "Si2": -0.92}, "mean_basin_volumes_Å3": {"Sr": 20.3, "In": 24.7, "Si": 30.3}}, "structure": {"cell": {"a": 12.82, "b": 4.234, "c": 9.133, "beta": 110.84}, "sites": [["Sr", "2a", 0, 0, 0], ["Sr", "4i", 0.3966, 0, 0.3142], ["In", "4i", 0.3007, 0, 0.6657], ["Si", "4i", 0.0988, 0, 0.3932], ["Si", "4i", 0.2838, 0, 0.9574]], "relaxed_in": "r²SCAN", "starting_structure": "a guess, made by putting other elements into a known structure and scaling its cell"}, "ground_state": {"method": "r²SCAN", "program": "our DFT code", "energy_above_hull_meV_per_atom": 110, "magnetic_order": "none"}, "run_times": {"this_property": ["Our DFT code, r²SCAN single point with Bader charges (9 atoms, 400 k-points): 9 s on 16 vCPUs (AMD EPYC)."]}}